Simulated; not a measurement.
{"formula": "FrZr2S4", "space_group": "P2/m", "property": "relaxed structure and formation energy", "method": {"name": "r²SCAN+rVV10", "program": "dft", "known_error": "On compounds with a large volume per atom in our tests, it missed measured formation enthalpies by 0.06 eV per atom and volumes by 1.7% on average."}, "notes": ["A learned potential took the relaxation's first steps, and DFT finished it. No distortion of lower symmetry was looked for, except any that an order of spins or orbitals brings, so the crystal may be unstable against one.", "The values with spin–orbit coupling rest on a further run, with no atom moved. All the others leave it out.", "The hull is built from a list of measured and predicted phases of these elements, in the same method. Most of those were relaxed by a learned potential and then loosely by DFT, which in a few left the potential's cell as it was.", "The states at the Fermi level are averaged over about 0.1 eV.", "A label such as Zr1 counts that element's sites, in the structure's order.", "Our list of phases has no other structure of this formula, so none was compared.", "Nearly all the compounds of Fr from which the hull is built are copies of like elements' compounds, so a missing competing phase is likelier than usual.", "Francium has no stable isotope, so this crystal is radioactive."], "structure": {"cell": {"a": 6.276, "b": 3.723, "c": 8.804, "beta": 104.74}, "sites": [["Fr", "1a", 0, 0, 0], ["Zr", "1f", 0, 0.5, 0.5], ["Zr", "1g", 0.5, 0, 0.5], ["S", "2m", 0.2279, 0, 0.6749], ["S", "2n", 0.2751, 0.5, 0.3253]], "relaxed_in": "r²SCAN+rVV10", "before_relaxation": {"source": "a guess, made by putting other elements into another crystal's structure, with its cell estimated from like compounds, by learned potentials and a fit to DFT's volumes", "space_group": "P2/m", "cell": {"a": 6.361, "b": 3.742, "c": 8.866, "beta": 104.09}, "sites": [["Fr", "1a", 0, 0, 0], ["Zr", "1f", 0, 0.5, 0.5], ["Zr", "1g", 0.5, 0, 0.5], ["S", "2m", 0.2248, 0, 0.6731], ["S", "2n", 0.2769, 0.5, 0.3253]]}}, "values": {"formation_energy_eV_per_atom": -1.827, "energy_above_hull_meV_per_atom": 0, "band_gap_eV": 0.0, "states_at_fermi_level_per_eV_per_atom": 0.37, "unenhanced_sommerfeld_coefficient_mJ_per_K2_per_mol_of_atoms": 0.88, "density_g_per_cm3": 4.45, "volume_Å3_per_atom": 28.42, "magnetic_order": "none", "formation_energy_with_spin_orbit_eV_per_atom": -1.828, "band_gap_with_spin_orbit_eV": 0.0, "states_at_fermi_level_with_spin_orbit_per_eV_per_atom": 0.37, "dimensions_of_bonding": 3, "is_polar": false, "nearest_neighbours_Å": {"Zr–S": 2.57, "Fr–S": 3.48}, "neighbours": {"Fr": "6 S (4 at 3.48 and 2 at 3.51 Å)", "Zr1": "6 S (2 at 2.59 and 4 at 2.60 Å) [ZrS₆ octahedron]", "Zr2": "6 S (2 at 2.57 and 4 at 2.59 Å) [ZrS₆ octahedron]", "S1": "3 Zr (1 at 2.57 and 2 at 2.60 Å) and 1 Fr at 3.51 Å", "S2": "3 Zr at 2.59 Å and 2 Fr at 3.48 Å"}, "shortest_distances_of_other_pairs_Å": {"Zr–Zr": 3.65, "Fr–Fr": 3.72}, "lowest_mixture_of_other_formulas": [{"formula": "FrZr4S8", "space_group": "R-3m", "share_of_atoms": 0.429, "formation_energy_eV_per_atom": -1.829, "structure_is_by_analogy": true}, {"formula": "FrZr5S8", "space_group": "C2/m", "share_of_atoms": 0.308, "formation_energy_eV_per_atom": -1.861, "structure_is_by_analogy": true}, {"formula": "Fr2ZrS3", "space_group": "Cmcm", "share_of_atoms": 0.264, "formation_energy_eV_per_atom": -1.738, "structure_is_by_analogy": true}], "energy_above_that_mixture_meV_per_atom": -12}, "notes_on_the_results": {"notes": ["Through its 6 S, each Zr shares edges with 6 Zr. That count leaves out Fr.", "The formation energy is relative to bcc Fr (a calculated form, as the solid has never been made), ω-Zr (lower in r²SCAN+rVV10 than its usual form) and orthorhombic S₈.", "The relaxed crystal is itself among the listed phases, one built by analogy with a form of LiZr₂S₄.", "No lower state came from starting with parallel or opposed spins."]}, "run_times": {"relaxation_and_ground_state": ["The learned potential PET-MAD, first guess at the structure, which DFT may not use (7 atoms): 8 s on 4 vCPUs (Intel Xeon).", "r²SCAN+rVV10 single point, 4 runs (7 atoms): from 16 s (160 k-points, light settings) to 70 s (50 k-points, spin-polarised) on 4 vCPUs (Intel Xeon), summing to 2.1 min.", "r²SCAN+rVV10 single point, 9 runs: from 13 s (7 atoms, 432 k-points) to 78 s (14 atoms, 80 k-points, spin-polarised, light settings) on 16 vCPUs (Intel Xeon), summing to 5.3 min.", "r²SCAN+rVV10 relaxation (7 atoms, 192 k-points, 7 steps): 63 s on 16 vCPUs (Intel Xeon).", "r²SCAN+rVV10 single point with band energies (7 atoms, 240 k-points, bands at 317 k-points): 25 s on 16 vCPUs (Intel Xeon).", "r²SCAN+rVV10 single point with density of states (7 atoms, 96 k-points, 768-point k-mesh for the density of states): 13 s on 16 vCPUs (Intel Xeon).", "r²SCAN+rVV10+SOC single point with density of states (7 atoms, 96 k-points, 768-point k-mesh for the density of states): 89 s on 16 vCPUs (Intel Xeon).", "Together these used 2.4 vCPU-hours."]}}